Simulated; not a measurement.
{"material": "R-3m Tl₂O(0001) on C2/m As₂Te₃(001)", "family": "junctions of semiconductors and insulators", "design": {"substrate": "As2Te3", "film": "Tl2O", "fit": 1}, "method": "One abrupt interface between two stoichiometric slabs in vacuum, at 0 K, with the film strained to the substrate. Indices are on the axes of each space group's standard setting. Each crystal was relaxed beforehand in r²SCAN+rVV10 in VASP. The learned potential PET-MAD ranked its faces and endings, and with D3 chose the arrangement, and but for magnetic metals and some other magnets set the film's thinning and inner displacements and each slab's far face, which DFT holds as they are. r²SCAN+rVV10 in our DFT code (PAW, 480 eV, dipole correction) relaxed up to 6 Å on each side of the interface, and the same atoms of each slab alone, for up to three pairs of endings. The values are those of the pair with the highest work of separation less the cost of its two cuts, which is the potential's less what the bare slabs gain in DFT. Band edges are those of the unstrained bulk crystals in HSE06, plus any spin–orbit shift from r²SCAN in VASP, lined up by the atoms' potentials in each slab's middle, and followed to the interface along any field there.", "check_against_measurements": {"summary": "The valence offsets were compared with published measurements on 103 pairs, whatever face was measured, and the conduction offsets on 40, many of them derived from measured gaps. They were 0.91 and 0.93 eV off (root mean square). Half of the valence offsets were within 0.38 eV, but 19 missed by over 1 eV, and the worst by 3.9 eV. Sorted afterwards, those with a face that is said to be made neutral by a partly filled plane, or with a warning of a field, did no better than predicting no change, and those with a gap of over 6 eV were about 1.2 eV off. The work and the dipole are unchecked. About a fifth of the library was added after this comparison: most of its magnets, ordered alloys and semimetals, every crystal of over 24 atoms, and those with Pr, Nd or a noble gas.", "properties": {"valence offset": {"bar": "missed, with a mean error in a change of 0.92 eV, against a bar of 0.35 and 1.76 for predicting no change", "least_change_taken_as_resolved": "0.95 eV"}, "conduction offset": {"bar": "missed, with a mean error in a change of 0.70 eV, against a bar of 0.35 and 1.42 for predicting no change", "least_change_taken_as_resolved": "0.95 eV"}}}, "known_limit": "Our DFT code often warns that a k-mesh, which is shifted off Γ, lacks the crystal's symmetry. For 107 bulk crystals with that warning, the HSE06 gaps were within 0.1 eV of VASP's. Its effect on the slabs is untested.", "warnings": ["Spin–orbit coupling may close or invert As₂Te₃'s gap, which these edges don't allow for, so they may be out by a few tenths of an eV.", "Nothing tests how far the two crystals would react in time, or whether this interface could be grown. Other faces, endings or oxygen contents can give very different values."], "substrate": {"formula": "As2Te3", "space_group": "C2/m", "lattice_lengths_A": [14.653, 4.022, 10.022], "face": "(001)", "cells_in_the_ending": 1, "outer_planes_before_relaxing": "As, Te at 1.0 Å, Te at 1.5 Å, As at 3.0 Å", "on_the_relaxed_bare_face": "each element's outermost atom lies at a depth of 0.0 Å for As and 0.8 Å for Te", "hse06_gap_eV": 0.67, "r2scan_rvv10_gap_without_spin_orbit_coupling_eV": 0.57, "spin_orbit_coupling_included": true, "bare_ionisation_energy_eV": 4.89, "bare_electron_affinity_eV": 4.23}, "film": {"formula": "Tl2O", "space_group": "R-3m", "lattice_lengths_A": [3.512, 3.512, 38.201], "face": "(0001)", "cells_in_the_ending": 1, "outer_planes_before_relaxing": "Tl, O at 1.5 Å", "on_the_relaxed_bare_face": "each element's outermost atom lies at a depth of 0.0 Å for Tl and 1.5 Å for O", "note": "The lattice lengths are the unstrained crystal's, and the bare levels the strained film's.", "hse06_gap_eV": 0.96, "r2scan_rvv10_gap_without_spin_orbit_coupling_eV": 0.79, "spin_orbit_coupling_included": true, "bare_ionisation_energy_eV": 5.07, "bare_electron_affinity_eV": 4.11}, "fit": "8 cells of Tl₂O(0001) on 3 of As₂Te₃(001), with [4-510] along [1-30], in 88.4 Å² and 186 atoms; the film is strained by +4.3% and −0.8% in the plane and −1.2% along its normal", "values": {"valence_offset_eV": -0.47, "conduction_offset_eV": -0.18, "work_of_separation_J_per_m2": 0.32, "shortest_distance_across_A": 3.25, "interface_dipole_eV": -0.29, "alignment": "staggered (type II), with the lower conduction edge in Tl₂O and the higher valence edge in As₂Te₃"}, "standard_errors": {"valence_offset_eV": 0.01, "conduction_offset_eV": 0.01, "interface_dipole_eV": 0.01}, "definitions": {"valence_offset_eV": "The film's valence edge less the substrate's.", "conduction_offset_eV": "The film's conduction edge less the substrate's.", "work_of_separation_J_per_m2": "The energy to part the interface into two relaxed slabs, with the film still strained.", "shortest_distance_across_A": "The shortest distance between an atom of the substrate and one of the film.", "interface_dipole_eV": "How far joining raises the film's levels against the substrate's, from where a common vacuum level puts them.", "standard_errors": "Rough allowances for tied endings, a field in a slab, charge in r²SCAN's bands or a semimetal's gap on the k-mesh. They aren't statistical, and leave out the method's own error."}, "search": ["the learned potential PET-MAD, with D3's dispersion, relaxed 32 placings of 2 pairs of endings, and has a work of separation of 0.30 J/m² for this one", "As₂Te₃ ends, before relaxing and in one cell of its face, in As, Te at 1.0 Å, Te at 1.5 Å, As at 3.0 Å", "Tl₂O ends, before relaxing and in one cell of its face, in Tl, O at 1.5 Å"], "other_endings": ["in the same DFT with Tl₂O ending in another arrangement of the same planes, which ranks 0.01 J/m² behind: valence offset −0.46 eV, conduction offset −0.16 eV, dipole −0.31 eV and work of separation 0.32 J/m², with a bare ionisation energy of 5.05 eV for Tl₂O and Tl–As nearest across (its joined cell's furthest atom, of Te, moved 0.33 Å)", "another pair of endings ties with the first, in this ranking or in the potential's alone, so its values could have come first"], "bonding": "shortest distance across 3.25 Å (Tl–As, the film's atom first); contacts within 1.17 times their covalent radii and 0.7 Å of both atoms' shortest: none", "structure": {"cell_A": [[-6.032, -7.327, 0.0], [6.032, -7.327, 0.0], [0.0, 0.0, 67.2]], "symbols": "As Te Te As Te Te As Te Te As As Te Te As Te Te As Te Te As As Te Te As Te Te As Te Te As As Te Te As Te Te As Te Te As As Te Te As Te Te As Te Te As As Te Te As Te Te As Te Te As As Te Te As Te Te As Te Te As As Te Te As Te Te As Te Te As As Te Te As Te Te As Te Te As Tl O Tl Tl O Tl Tl O Tl Tl O Tl Tl O Tl Tl O Tl Tl O Tl Tl O Tl Tl O Tl Tl O Tl Tl O Tl Tl O Tl Tl O Tl Tl O Tl Tl O Tl Tl O Tl Tl O Tl Tl O Tl Tl O Tl Tl O Tl Tl O Tl Tl O Tl Tl O Tl Tl O Tl Tl O Tl Tl O Tl Tl O Tl Tl O Tl Tl O Tl Tl O Tl Tl O Tl Tl O Tl", "substrate_atoms": 90, "positions_from_the_learned_potential_A": [[0.01, -0.35, 6.97], [-2.01, -5.22, 7.82], [4.04, -8.75, 8.41], [-0.0, -6.03, 9.79], [0.0, -3.52, 10.89], [-2.01, -7.03, 11.54], [-2.01, -4.5, 12.64], [4.02, -9.21, 14.1], [0.0, -5.41, 14.57], [0.0, -2.97, 15.6], [-2.01, -6.78, 16.85], [-2.01, -4.35, 17.88], [4.02, -7.87, 18.35], [0.0, -5.25, 19.81], [0.0, -2.72, 20.89], [-2.01, -6.23, 21.54], [-2.01, -3.69, 22.63], [4.02, -8.4, 24.09], [0.0, -4.6, 24.56], [0.0, -2.16, 25.59], [-2.01, -5.97, 26.84], [-2.01, -3.54, 27.87], [0.0, -7.06, 28.34], [0.0, -4.44, 29.8], [-0.0, -1.92, 30.91], [-2.01, -5.44, 31.54], [-2.01, -2.92, 32.64], [4.01, -7.52, 33.82], [0.0, -3.7, 34.67], [-0.1, -1.22, 35.41], [-2.0, -7.68, 6.97], [2.01, -5.22, 7.82], [-4.01, -8.75, 8.41], [4.02, -6.03, 9.79], [-2.01, -10.85, 10.89], [2.01, -7.03, 11.54], [2.01, -4.5, 12.64], [-4.02, -9.21, 14.1], [4.02, -5.41, 14.57], [-2.01, -10.3, 15.6], [2.01, -6.78, 16.85], [2.01, -4.35, 17.88], [-4.02, -7.87, 18.35], [4.02, -5.25, 19.81], [-2.01, -10.05, 20.89], [2.01, -6.23, 21.54], [2.01, -3.69, 22.63], [-4.02, -8.4, 24.09], [-2.01, -11.92, 24.56], [-2.01, -9.49, 25.59], [2.01, -5.97, 26.84], [2.01, -3.54, 27.87], [4.02, -7.06, 28.34], [-2.01, -11.77, 29.8], [-2.01, -9.25, 30.9], [1.98, -5.42, 31.55], [2.01, -2.94, 32.67], [-3.98, -7.54, 34.13], [-2.01, -11.19, 34.55], [-2.01, -8.76, 35.5], [2.03, -7.68, 6.97], [0.0, -12.55, 7.82], [0.01, -8.75, 8.41], [-4.03, -6.03, 9.79], [2.01, -10.85, 10.89], [-0.0, -14.36, 11.54], [-0.0, -11.83, 12.64], [-0.0, -9.21, 14.1], [-4.02, -5.41, 14.57], [2.01, -10.3, 15.6], [-0.0, -14.11, 16.85], [0.0, -11.68, 17.88], [0.0, -7.87, 18.35], [-4.02, -5.25, 19.81], [2.01, -10.05, 20.89], [0.0, -13.55, 21.54], [-0.0, -11.02, 22.63], [-0.0, -8.4, 24.09], [2.01, -11.92, 24.56], [2.01, -9.49, 25.59], [-0.0, -13.3, 26.84], [0.0, -10.87, 27.87], [-4.02, -7.06, 28.34], [2.01, -11.77, 29.8], [2.01, -9.25, 30.91], [0.03, -12.74, 31.55], [-0.0, -10.26, 32.68], [-0.06, -7.53, 34.12], [2.01, -11.02, 34.67], [2.09, -8.54, 35.43], [-4.12, -7.18, 60.23], [0.9, -12.67, 58.74], [-0.11, -14.5, 57.24], [0.89, -12.67, 53.93], [-0.12, -14.5, 52.43], [-4.14, -7.18, 50.95], [0.91, -1.68, 47.64], [-0.1, -14.5, 46.15], [-4.13, -7.18, 44.65], [-0.12, -14.5, 41.35], [-4.13, -7.16, 39.91], [0.87, -12.68, 38.33], [-1.1, -12.67, 60.23], [-2.12, -10.84, 58.74], [2.91, -5.34, 57.24], [-2.12, -10.84, 53.93], [2.9, -5.34, 52.43], [-1.12, -12.67, 50.95], [3.92, -7.18, 47.64], [2.92, -5.34, 46.15], [-1.11, -12.67, 44.65], [2.89, -5.37, 41.36], [-1.1, -12.64, 39.93], [-2.14, -10.87, 38.42], [-1.1, -5.34, 60.23], [-2.12, -3.51, 58.74], [-3.13, -5.34, 57.24], [-2.12, -3.51, 53.93], [-3.13, -5.34, 52.43], [-1.12, -5.35, 50.95], [-2.11, -7.18, 47.64], [-3.11, -5.34, 46.15], [-1.11, -5.35, 44.65], [-3.14, -5.3, 41.34], [-1.1, -5.28, 39.91], [-2.11, -3.49, 38.31], [1.92, -10.84, 60.23], [0.9, -9.01, 58.74], [-0.11, -10.84, 57.24], [0.89, -9.01, 53.93], [-0.12, -10.84, 52.43], [1.89, -10.84, 50.95], [0.91, -12.67, 47.64], [-0.1, -10.84, 46.15], [1.91, -10.84, 44.65], [-0.1, -10.84, 41.35], [1.87, -10.83, 39.8], [0.8, -9.03, 38.4], [-1.1, -9.01, 60.23], [-2.12, -7.18, 58.74], [-3.13, -9.01, 57.24], [-2.12, -7.17, 53.93], [-3.13, -9.01, 52.43], [-1.12, -9.01, 50.95], [-2.11, -10.84, 47.64], [-3.11, -9.01, 46.15], [-1.11, -9.01, 44.65], [-3.12, -8.99, 41.4], [-1.17, -8.94, 39.89], [-2.14, -7.08, 38.41], [-1.1, -1.68, 60.23], [3.91, -7.18, 58.74], [2.91, -9.01, 57.24], [3.91, -7.17, 53.93], [2.9, -9.01, 52.43], [-1.12, -1.68, 50.95], [-2.11, -3.51, 47.64], [2.92, -9.01, 46.15], [-1.11, -1.68, 44.65], [2.92, -9.0, 41.29], [-1.08, -1.64, 39.8], [3.92, -7.14, 38.34], [1.92, -7.18, 60.23], [0.9, -5.35, 58.74], [-0.11, -7.18, 57.24], [0.89, -5.34, 53.93], [-0.12, -7.17, 52.43], [1.89, -7.18, 50.95], [0.91, -9.01, 47.64], [-0.1, -7.17, 46.15], [1.91, -7.18, 44.65], [-0.1, -7.15, 41.35], [1.88, -7.24, 39.81], [0.89, -5.35, 38.35], [1.92, -3.51, 60.23], [0.9, -1.68, 58.74], [-0.11, -3.51, 57.24], [0.89, -1.68, 53.93], [-0.12, -3.51, 52.43], [1.89, -3.51, 50.95], [0.91, -5.34, 47.64], [-0.1, -3.51, 46.15], [1.91, -3.51, 44.65], [-0.12, -3.49, 41.36], [1.9, -3.55, 39.94], [0.98, -1.7, 38.46]], "relaxed_positions_A": [[0.01, -0.35, 6.97], [-2.01, -5.22, 7.82], [4.04, -8.75, 8.41], [-0.0, -6.03, 9.79], [0.0, -3.52, 10.89], [-2.01, -7.03, 11.54], [-2.01, -4.5, 12.64], [4.02, -9.21, 14.1], [0.0, -5.41, 14.57], [0.0, -2.97, 15.6], [-2.01, -6.78, 16.85], [-2.01, -4.35, 17.88], [4.02, -7.87, 18.35], [0.0, -5.25, 19.81], [0.0, -2.72, 20.89], [-2.01, -6.23, 21.54], [-2.01, -3.69, 22.63], [4.02, -8.4, 24.09], [0.0, -4.6, 24.56], [0.0, -2.16, 25.59], [-2.01, -5.97, 26.84], [-2.01, -3.54, 27.87], [0.0, -7.06, 28.34], [0.0, -4.44, 29.8], [-0.0, -1.94, 30.92], [-2.01, -5.44, 31.51], [-2.01, -2.94, 32.64], [4.02, -7.54, 33.77], [-0.01, -3.71, 34.68], [-0.06, -1.21, 35.4], [-2.0, -7.68, 6.97], [2.01, -5.22, 7.82], [-4.01, -8.75, 8.41], [4.02, -6.03, 9.79], [-2.01, -10.85, 10.89], [2.01, -7.03, 11.54], [2.01, -4.5, 12.64], [-4.02, -9.21, 14.1], [4.02, -5.41, 14.57], [-2.01, -10.3, 15.6], [2.01, -6.78, 16.85], [2.01, -4.35, 17.88], [-4.02, -7.87, 18.35], [4.02, -5.25, 19.81], [-2.01, -10.05, 20.89], [2.01, -6.23, 21.54], [2.01, -3.69, 22.63], [-4.02, -8.4, 24.09], [-2.01, -11.92, 24.56], [-2.01, -9.49, 25.59], [2.01, -5.97, 26.84], [2.01, -3.54, 27.87], [4.02, -7.06, 28.34], [-2.01, -11.77, 29.8], [-2.01, -9.28, 30.94], [1.98, -5.44, 31.53], [2.01, -2.97, 32.67], [-3.96, -7.57, 34.06], [-2.01, -11.21, 34.56], [-2.01, -8.77, 35.5], [2.03, -7.68, 6.97], [0.0, -12.55, 7.82], [0.01, -8.75, 8.41], [-4.03, -6.03, 9.79], [2.01, -10.85, 10.89], [-0.0, -14.36, 11.54], [0.0, -11.83, 12.64], [0.0, -9.21, 14.1], [-4.02, -5.41, 14.57], [2.01, -10.3, 15.6], [0.0, -14.11, 16.85], [0.0, -11.68, 17.88], [0.0, -7.87, 18.35], [-4.02, -5.25, 19.81], [2.01, -10.05, 20.89], [0.0, -13.55, 21.54], [0.0, -11.02, 22.63], [0.0, -8.4, 24.09], [2.01, -11.92, 24.56], [2.01, -9.49, 25.59], [0.0, -13.3, 26.84], [0.0, -10.87, 27.87], [-4.02, -7.06, 28.34], [2.01, -11.77, 29.8], [2.01, -9.27, 30.92], [0.03, -12.76, 31.53], [-0.0, -10.3, 32.67], [-0.06, -7.57, 34.06], [2.01, -11.04, 34.68], [2.07, -8.54, 35.41], [-4.14, -7.16, 60.23], [0.87, -12.66, 58.74], [-0.14, -14.49, 57.24], [0.87, -12.66, 53.93], [-0.14, -14.49, 52.43], [-4.17, -7.16, 50.95], [0.88, -1.67, 47.64], [-0.12, -14.49, 46.15], [-4.15, -7.17, 44.65], [-0.12, -14.49, 41.34], [-4.14, -7.16, 39.88], [0.86, -12.67, 38.31], [-1.13, -12.66, 60.23], [-2.15, -10.83, 58.74], [2.88, -5.33, 57.24], [-2.15, -10.83, 53.93], [2.87, -5.33, 52.43], [-1.15, -12.66, 50.95], [3.9, -7.16, 47.64], [2.89, -5.33, 46.15], [-1.14, -12.66, 44.65], [2.89, -5.37, 41.34], [-1.12, -12.65, 39.89], [-2.14, -10.85, 38.41], [-1.13, -5.33, 60.23], [-2.15, -3.5, 58.74], [-3.15, -5.33, 57.24], [-2.15, -3.5, 53.93], [-3.16, -5.33, 52.43], [-1.15, -5.33, 50.95], [-2.14, -7.16, 47.64], [-3.14, -5.33, 46.15], [-1.14, -5.33, 44.65], [-3.14, -5.3, 41.32], [-1.1, -5.28, 39.88], [-2.11, -3.48, 38.31], [1.89, -10.83, 60.23], [0.87, -9.0, 58.74], [-0.14, -10.83, 57.24], [0.87, -8.99, 53.93], [-0.14, -10.83, 52.43], [1.86, -10.83, 50.95], [0.88, -12.66, 47.64], [-0.12, -10.83, 46.15], [1.88, -10.83, 44.65], [-0.1, -10.84, 41.34], [1.87, -10.82, 39.78], [0.8, -9.02, 38.39], [-1.13, -8.99, 60.23], [-2.15, -7.16, 58.74], [-3.15, -9.0, 57.24], [-2.15, -7.16, 53.93], [-3.16, -8.99, 52.43], [-1.15, -9.0, 50.95], [-2.14, -10.83, 47.64], [-3.14, -8.99, 46.15], [-1.14, -9.0, 44.65], [-3.12, -8.99, 41.39], [-1.17, -8.94, 39.88], [-2.14, -7.07, 38.41], [-1.13, -1.67, 60.23], [3.88, -7.16, 58.74], [2.88, -9.0, 57.24], [3.88, -7.16, 53.93], [2.87, -8.99, 52.43], [-1.15, -1.67, 50.95], [-2.14, -3.5, 47.64], [2.89, -8.99, 46.15], [-1.14, -1.67, 44.65], [2.92, -9.0, 41.28], [-1.08, -1.63, 39.78], [3.91, -7.16, 38.33], [1.89, -7.16, 60.23], [0.87, -5.33, 58.74], [-0.14, -7.16, 57.24], [0.87, -5.33, 53.93], [-0.14, -7.16, 52.43], [1.86, -7.16, 50.95], [0.88, -8.99, 47.64], [-0.12, -7.16, 46.15], [1.88, -7.17, 44.65], [-0.1, -7.15, 41.34], [1.88, -7.25, 39.79], [0.89, -5.34, 38.33], [1.89, -3.5, 60.23], [0.87, -1.67, 58.74], [-0.14, -3.5, 57.24], [0.87, -1.67, 53.93], [-0.14, -3.5, 52.43], [1.86, -3.5, 50.95], [0.88, -5.33, 47.64], [-0.12, -3.5, 46.15], [1.88, -3.5, 44.65], [-0.12, -3.49, 41.35], [1.9, -3.55, 39.92], [0.98, -1.69, 38.45]], "largest_force_eV_per_A": 0.049}, "run_times": ["structure search with the learned potential PET-MAD and D3 (186 atoms): 213 s on 16 vCPUs (Intel Xeon).", "r²SCAN+rVV10 potentials and edges of a bulk crystal in our DFT code, 2 runs (6 to 10 atoms): 6 to 14 s each on 16 vCPUs (AMD EPYC, Intel Xeon).", "HSE06 band edges of a bulk crystal in our DFT code, 2 runs (6 to 10 atoms): 8 to 19 s each on 16 vCPUs (AMD EPYC).", "r²SCAN+rVV10 relaxation of a slab in our DFT code, 5 runs (90 to 186 atoms): 43 to 811 s each on 16 vCPUs (AMD EPYC, Intel Xeon).", "r²SCAN+rVV10 single point of a slab in our DFT code, 5 runs (90 to 186 atoms): 36 to 306 s each on 16 vCPUs (AMD EPYC)."]}